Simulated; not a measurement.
{"material": "Ibam SiS₂(110) on R-3m CuCrO₂(11-20)", "family": "junctions of semiconductors and insulators", "design": {"substrate": "CuCrO2", "film": "SiS2", "fit": 1}, "method": "One abrupt interface between two stoichiometric slabs in vacuum, at 0 K, with the film strained to the substrate. Indices are on the axes of each space group's standard setting. Each crystal was relaxed beforehand in r²SCAN+rVV10 in VASP. The learned potential PET-MAD ranked its faces and endings, and with D3 chose the arrangement, and but for magnetic metals and some other magnets set the film's thinning and inner displacements and each slab's far face, which DFT holds as they are. r²SCAN+rVV10 in our DFT code (PAW, 480 eV, dipole correction) relaxed up to 6 Å on each side of the interface, and the same atoms of each slab alone, for up to three pairs of endings. The values are those of the pair with the highest work of separation less the cost of its two cuts, which is the potential's less what the bare slabs gain in DFT. Band edges are those of the unstrained bulk crystals in HSE06, plus any spin–orbit shift from r²SCAN in VASP, lined up by the atoms' potentials in each slab's middle, and followed to the interface along any field there.", "check_against_measurements": {"summary": "The valence offsets were compared with published measurements on 103 pairs, whatever face was measured, and the conduction offsets on 40, many of them derived from measured gaps. They were 0.91 and 0.93 eV off (root mean square). Half of the valence offsets were within 0.38 eV, but 19 missed by over 1 eV, and the worst by 3.9 eV. Sorted afterwards, those with a face that is said to be made neutral by a partly filled plane, or with a warning of a field, did no better than predicting no change, and those with a gap of over 6 eV were about 1.2 eV off. The work and the dipole are unchecked. About a fifth of the library was added after this comparison: most of its magnets, ordered alloys and semimetals, every crystal of over 24 atoms, and those with Pr, Nd or a noble gas.", "properties": {"valence offset": {"bar": "missed, with a mean error in a change of 0.92 eV, against a bar of 0.35 and 1.76 for predicting no change", "least_change_taken_as_resolved": "0.95 eV"}, "conduction offset": {"bar": "missed, with a mean error in a change of 0.70 eV, against a bar of 0.35 and 1.42 for predicting no change", "least_change_taken_as_resolved": "0.95 eV"}}}, "known_limit": "Our DFT code often warns that a k-mesh, which is shifted off Γ, lacks the crystal's symmetry. For 107 bulk crystals with that warning, the HSE06 gaps were within 0.1 eV of VASP's. Its effect on the slabs is untested.", "warnings": ["HSE06 can miss a magnet's gap by over 1 eV. It makes those of iron(III)'s and chromium(III)'s oxides too wide, and those of manganese(II)'s compounds too narrow.", "Nothing tests how far the two crystals would react in time, or whether this interface could be grown. Other faces, endings or oxygen contents can give very different values."], "substrate": {"formula": "CuCrO2", "space_group": "R-3m", "lattice_lengths_A": [2.933, 2.933, 17.195], "face": "(11-20)", "cells_in_the_ending": 1, "outer_planes_before_relaxing": "CuCrO₂, CuCrO₂ at 1.5 Å, CuCrO₂ at 3.0 Å", "on_the_relaxed_bare_face": "each element's outermost atom lies at a depth of 0.0 Å for O, 0.1 Å for Cr and 0.1 Å for Cu", "space_group_note": "The group is that without the spins. The cell was relaxed in a magnetic order of lower symmetry.", "hse06_gap_eV": 3.26, "r2scan_rvv10_gap_without_spin_orbit_coupling_eV": 1.89, "spin_orbit_coupling_included": false, "bare_ionisation_energy_eV": 5.49, "bare_electron_affinity_eV": 2.23}, "film": {"formula": "SiS2", "space_group": "Ibam", "lattice_lengths_A": [5.58, 9.494, 5.525], "face": "(110)", "cells_in_the_ending": 1, "outer_planes_before_relaxing": "S, S at 1.1 Å, Si₂ at 1.6 Å, S at 2.0 Å", "on_the_relaxed_bare_face": "each element's outermost atom lies at a depth of 0.0 Å for S and 1.6 Å for Si", "note": "The lattice lengths are the unstrained crystal's, and the bare levels the strained film's.", "hse06_gap_eV": 3.88, "r2scan_rvv10_gap_without_spin_orbit_coupling_eV": 3.13, "spin_orbit_coupling_included": false, "bare_ionisation_energy_eV": 6.83, "bare_electron_affinity_eV": 2.96}, "fit": "3 cells of SiS₂(110) on 3 of CuCrO₂(11-20), with [1-11] along [1-10-1], in 87.0 Å² and 228 atoms; the film is strained by −0.3% and −4.4% in the plane and +1.4% along its normal", "values": {"valence_offset_eV": -1.91, "conduction_offset_eV": -1.29, "work_of_separation_J_per_m2": 0.47, "shortest_distance_across_A": 2.46, "interface_dipole_eV": -0.57, "alignment": "staggered (type II), with the lower conduction edge in SiS₂ and the higher valence edge in CuCrO₂"}, "standard_errors": {}, "definitions": {"valence_offset_eV": "The film's valence edge less the substrate's.", "conduction_offset_eV": "The film's conduction edge less the substrate's.", "work_of_separation_J_per_m2": "The energy to part the interface into two relaxed slabs, with the film still strained.", "shortest_distance_across_A": "The shortest distance between an atom of the substrate and one of the film.", "interface_dipole_eV": "How far joining raises the film's levels against the substrate's, from where a common vacuum level puts them."}, "search": ["the learned potential PET-MAD, with D3's dispersion, relaxed 32 placings, and has a work of separation of 0.43 J/m² for this one", "CuCrO₂ ends, before relaxing and in one cell of its face, in CuCrO₂, CuCrO₂ at 1.5 Å, CuCrO₂ at 3.0 Å", "SiS₂ ends, before relaxing and in one cell of its face, in S, S at 1.1 Å, Si₂ at 1.6 Å, S at 2.0 Å", "the potential has no spin, and was given Ga in place of Cr"], "other_endings": [], "bonding": "shortest distance across 2.46 Å (S–Cr, the film's atom first); contacts within 1.17 times their covalent radii and 0.7 Å of both atoms' shortest: S–Cr 2.3 per nm² at 2.46–2.47 Å", "magnetism": ["bulk CuCrO₂ is antiferromagnetic, with 2.8 µB on Cr, which came lowest from 4 collinear starts in VASP's r²SCAN before it was relaxed, though another nearly ties with it; longer and non-collinear orders weren't tried, and the real crystal's may differ", "in our DFT code's spheres, which differ from VASP's, its magnetic atoms nearest the interface have 2.3 µB on Cr, against 2.3 µB on Cr at the bare face; inside the slab they have 2.4 µB on Cr", "CuCrO₂'s cells are counted as magnetic ones, and its slab's moments needn't cancel", "CuCrO₂'s edges leave out spin–orbit coupling", "with spins started as in the bulk, the joined cell has −9.0 µB, and its parts −9.0"], "moments_of_the_structures_atoms_bohr_magnetons": [0.0, -2.23, -0.02, -0.02, 0.02, 2.33, 0.01, 0.01, -0.01, -2.37, -0.01, -0.01, 0.02, 2.38, -0.0, -0.0, -0.02, -2.39, -0.0, -0.0, 0.02, 2.4, -0.0, -0.0, -0.02, -2.4, 0.0, 0.0, 0.02, 2.4, -0.0, -0.0, -0.02, -2.4, 0.0, 0.0, 0.02, 2.39, -0.01, -0.01, -0.01, -2.38, -0.01, -0.01, 0.02, 2.35, 0.0, 0.0, -0.0, -2.28, -0.02, -0.01, 0.0, -2.23, -0.02, -0.02, 0.02, 2.34, 0.01, 0.01, -0.01, -2.37, -0.01, -0.01, 0.02, 2.38, -0.0, -0.0, -0.02, -2.39, -0.0, -0.0, 0.02, 2.4, -0.0, -0.0, -0.02, -2.4, 0.0, 0.0, 0.02, 2.4, -0.0, -0.0, -0.02, -2.4, 0.0, 0.0, 0.02, 2.39, -0.01, -0.01, -0.01, -2.38, -0.01, -0.01, 0.02, 2.35, 0.0, 0.0, -0.0, -2.3, -0.01, -0.02, 0.0, -2.23, -0.02, -0.02, 0.02, 2.34, 0.01, 0.01, -0.01, -2.37, -0.01, -0.01, 0.02, 2.38, -0.0, -0.0, -0.02, -2.38, -0.0, -0.0, 0.02, 2.4, -0.0, -0.0, -0.02, -2.4, 0.0, 0.0, 0.02, 2.4, -0.0, -0.0, -0.02, -2.4, 0.0, 0.0, 0.02, 2.38, -0.01, -0.01, -0.01, -2.38, -0.0, -0.0, 0.02, 2.33, -0.01, -0.01, -0.01, -2.28, -0.02, -0.01, -0.0, 0.0, 0.0, 0.0, -0.0, -0.0, 0.0, 0.0, 0.0, 0.0, -0.0, -0.0, 0.0, 0.0, 0.0, 0.0, 0.0, 0.0, 0.0, -0.0, 0.0, 0.0, -0.0, 0.0, -0.0, -0.0, -0.0, 0.0, -0.0, 0.0, 0.0, 0.0, 0.0, 0.0, -0.0, 0.0, 0.0, 0.0, 0.0, 0.0, 0.0, 0.0, 0.0, -0.0, -0.0, 0.0, -0.0, 0.0, -0.0, 0.0, 0.0, 0.0, -0.0, 0.0, -0.0, -0.0, -0.0, 0.0, 0.0, 0.0, 0.0, 0.0, 0.0, 0.0, -0.0, 0.0, 0.0, -0.0, 0.0, -0.0, -0.0, 0.01], "structure": {"cell_A": [[1.642, 5.731, 0.0], [-13.535, 5.731, 0.0], [0.0, 0.0, 51.2]], "symbols": "Cu Cr O O Cu Cr O O Cu Cr O O Cu Cr O O Cu Cr O O Cu Cr O O Cu Cr O O Cu Cr O O Cu Cr O O Cu Cr O O Cu Cr O O Cu Cr O O Cu Cr O O Cu Cr O O Cu Cr O O Cu Cr O O Cu Cr O O Cu Cr O O Cu Cr O O Cu Cr O O Cu Cr O O Cu Cr O O Cu Cr O O Cu Cr O O Cu Cr O O Cu Cr O O Cu Cr O O Cu Cr O O Cu Cr O O Cu Cr O O Cu Cr O O Cu Cr O O Cu Cr O O Cu Cr O O Cu Cr O O Cu Cr O O Cu Cr O O Cu Cr O O Cu Cr O O S S Si Si S S S S Si Si S S S S Si Si S S S S Si Si S S S S Si Si S S S S Si Si S S S S Si Si S S S S Si Si S S S S Si Si S S S S Si Si S S S S Si Si S S S S Si Si S S", "substrate_atoms": 156, "positions_from_the_learned_potential_A": [[-5.94, 5.72, 6.83], [-7.65, 8.59, 6.89], [-6.13, 7.58, 6.7], [-5.76, 3.87, 6.7], [-8.48, 5.73, 8.32], [-5.12, 8.59, 8.08], [-3.49, 7.56, 8.24], [-8.4, 3.9, 8.24], [-5.94, 5.73, 9.69], [-7.65, 8.6, 9.73], [-5.98, 7.59, 9.68], [-5.91, 3.87, 9.67], [-8.48, 5.73, 11.19], [-6.77, 2.87, 11.14], [-3.44, 7.58, 11.19], [-8.45, 3.88, 11.19], [-5.95, 5.73, 12.65], [-7.66, 8.6, 12.65], [-5.96, 7.57, 12.65], [-5.94, 3.89, 12.65], [-8.48, 5.73, 14.13], [-5.13, 8.6, 14.13], [-3.43, 7.57, 14.13], [-8.47, 3.89, 14.13], [-5.95, 5.73, 15.62], [-7.66, 8.6, 15.62], [-5.96, 7.57, 15.62], [-5.94, 3.89, 15.62], [-8.48, 5.73, 17.1], [-5.13, 8.6, 17.1], [-3.43, 7.57, 17.1], [-8.47, 3.89, 17.1], [-5.95, 5.73, 18.59], [-7.66, 8.6, 18.59], [-5.96, 7.57, 18.59], [-5.94, 3.89, 18.59], [-8.47, 5.73, 20.06], [-6.77, 2.87, 20.1], [-3.44, 7.58, 20.05], [-8.45, 3.88, 20.06], [-5.95, 5.72, 21.57], [-7.65, 8.59, 21.53], [-5.98, 7.58, 21.55], [-5.92, 3.87, 21.57], [-8.45, 5.73, 22.94], [-5.14, 8.56, 23.17], [-3.48, 7.55, 22.99], [-8.4, 3.9, 23.01], [-5.95, 5.69, 24.42], [-7.67, 8.62, 24.39], [-6.14, 7.54, 24.5], [-5.78, 3.82, 24.57], [-0.88, 5.72, 6.83], [-4.24, 2.86, 6.89], [-2.72, 1.85, 6.7], [-0.7, 3.87, 6.7], [-3.42, 5.73, 8.32], [-1.71, 2.86, 8.08], [-0.07, 1.83, 8.24], [-3.34, 3.9, 8.24], [-0.88, 5.73, 9.69], [-4.24, 2.86, 9.73], [-2.56, 1.86, 9.68], [-0.85, 3.87, 9.67], [-3.42, 5.73, 11.19], [-1.71, 2.87, 11.14], [-0.02, 1.85, 11.19], [-3.39, 3.88, 11.19], [-0.89, 5.73, 12.65], [-4.24, 2.87, 12.65], [-2.54, 1.84, 12.65], [-0.88, 3.89, 12.65], [-3.42, 5.73, 14.13], [-1.71, 2.87, 14.13], [-0.01, 1.84, 14.13], [-3.41, 3.89, 14.13], [-0.89, 5.73, 15.62], [-4.24, 2.87, 15.62], [-2.54, 1.84, 15.62], [-0.88, 3.89, 15.62], [-3.42, 5.73, 17.1], [-1.71, 2.87, 17.1], [-0.01, 1.84, 17.1], [-3.41, 3.89, 17.1], [-0.89, 5.73, 18.59], [-4.24, 2.87, 18.59], [-2.54, 1.84, 18.59], [-0.88, 3.89, 18.59], [-3.42, 5.73, 20.06], [-1.71, 2.87, 20.1], [-0.02, 1.85, 20.05], [-3.4, 3.88, 20.05], [-0.88, 5.74, 21.56], [-4.24, 2.87, 21.52], [-2.56, 1.86, 21.56], [-0.86, 3.88, 21.55], [-3.42, 5.73, 22.91], [-1.7, 2.9, 23.16], [-0.07, 1.84, 23.0], [-3.36, 3.9, 23.0], [-0.88, 5.75, 24.4], [-4.24, 2.86, 24.36], [-2.7, 1.88, 24.53], [-0.7, 3.9, 24.52], [-11.0, 5.72, 6.83], [-12.71, 8.59, 6.89], [-11.19, 7.58, 6.7], [-9.17, 9.6, 6.7], [1.64, 5.73, 8.32], [-10.18, 8.59, 8.08], [-8.55, 7.56, 8.24], [-11.82, 9.63, 8.24], [-11.0, 5.73, 9.69], [-12.71, 8.6, 9.73], [-11.04, 7.59, 9.68], [-9.33, 9.6, 9.67], [-11.89, 11.46, 11.19], [-10.18, 8.6, 11.14], [-8.5, 7.58, 11.19], [-11.87, 9.61, 11.19], [-11.01, 5.73, 12.65], [0.82, 2.87, 12.65], [-11.01, 7.57, 12.65], [-9.36, 9.62, 12.65], [1.64, 5.73, 14.13], [-10.18, 8.6, 14.13], [-8.48, 7.57, 14.13], [-11.88, 9.62, 14.13], [-11.01, 5.73, 15.62], [0.82, 2.87, 15.62], [-11.01, 7.57, 15.62], [-9.36, 9.62, 15.62], [1.64, 5.73, 17.1], [-10.18, 8.6, 17.1], [-8.48, 7.57, 17.1], [-11.88, 9.62, 17.1], [-11.01, 5.73, 18.59], [0.82, 2.87, 18.59], [-11.01, 7.57, 18.59], [-9.36, 9.62, 18.59], [-0.0, 0.0, 20.06], [-10.18, 8.6, 20.09], [-8.49, 7.58, 20.05], [-11.88, 9.62, 20.05], [-11.0, 5.73, 21.54], [0.82, 2.87, 21.52], [-11.04, 7.59, 21.54], [-9.33, 9.61, 21.53], [1.62, 5.73, 22.93], [-10.19, 8.61, 23.12], [-8.53, 7.56, 22.99], [-11.85, 9.63, 22.99], [-11.0, 5.75, 24.33], [-12.71, 8.58, 24.38], [-11.14, 7.59, 24.47], [-9.22, 9.64, 24.44], [0.62, 6.11, 44.5], [-1.76, 3.58, 43.16], [-11.79, 11.03, 42.89], [-1.87, 1.47, 42.89], [-2.33, 7.0, 42.64], [-0.75, 0.65, 41.27], [-1.48, 3.83, 39.5], [-2.14, 7.11, 38.34], [-4.22, 6.94, 37.92], [-2.23, 5.03, 37.91], [-0.34, 1.04, 37.49], [-1.01, 4.32, 36.32], [-3.34, 1.87, 34.63], [-0.04, 1.33, 33.46], [-2.11, 1.16, 33.04], [-12.02, 10.71, 33.04], [-0.56, 4.81, 32.62], [-2.89, 2.34, 31.44], [0.12, 1.46, 29.61], [-0.51, 4.65, 28.16], [-2.63, 4.59, 28.04], [-4.55, 6.56, 28.1], [-2.92, 2.49, 27.84], [-3.49, 5.73, 26.44], [-4.98, 4.2, 44.5], [-5.72, 7.4, 43.16], [-3.86, 3.38, 42.89], [-5.84, 5.29, 42.89], [-7.94, 5.09, 42.64], [-4.72, 4.47, 41.27], [-5.44, 7.65, 39.5], [-7.75, 5.2, 38.34], [-9.82, 5.03, 37.92], [-6.2, 8.85, 37.91], [-4.31, 4.86, 37.49], [-4.97, 8.14, 36.32], [-7.3, 5.69, 34.63], [-4.0, 5.15, 33.46], [-6.08, 4.98, 33.04], [-4.09, 3.07, 33.04], [-6.17, 2.9, 32.62], [-6.85, 6.16, 31.43], [-3.66, 5.45, 29.68], [-6.03, 2.92, 28.47], [-6.47, 8.49, 28.18], [-10.21, 4.61, 28.03], [-6.66, 6.41, 27.81], [-8.76, 4.0, 26.56], [-8.95, 8.02, 44.5], [-11.33, 5.49, 43.16], [-7.82, 7.2, 42.89], [-9.8, 9.11, 42.89], [-11.9, 8.91, 42.64], [-8.68, 8.29, 41.27], [-11.05, 5.74, 39.5], [-11.71, 9.02, 38.34], [-0.25, 3.12, 37.92], [-11.8, 6.94, 37.91], [-8.27, 8.68, 37.49], [-10.58, 6.23, 36.32], [-11.27, 9.51, 34.63], [-7.96, 8.97, 33.46], [-10.04, 8.8, 33.04], [-8.06, 6.89, 33.04], [-10.13, 6.72, 32.62], [-10.83, 9.97, 31.43], [-7.73, 9.3, 29.68], [-10.23, 6.73, 28.17], [-12.31, 6.36, 27.99], [-0.82, 2.55, 28.04], [-10.63, 9.98, 27.68], [0.06, 1.48, 26.4]], "relaxed_positions_A": [[-5.94, 5.72, 6.83], [-7.65, 8.59, 6.89], [-6.13, 7.58, 6.7], [-5.76, 3.87, 6.7], [-8.48, 5.73, 8.32], [-5.12, 8.59, 8.08], [-3.49, 7.56, 8.24], [-8.4, 3.9, 8.24], [-5.94, 5.73, 9.69], [-7.65, 8.6, 9.73], [-5.98, 7.59, 9.68], [-5.91, 3.87, 9.67], [-8.48, 5.73, 11.19], [-6.77, 2.87, 11.14], [-3.44, 7.58, 11.19], [-8.45, 3.88, 11.19], [-5.95, 5.73, 12.65], [-7.66, 8.6, 12.65], [-5.96, 7.57, 12.65], [-5.94, 3.89, 12.65], [-8.48, 5.73, 14.13], [-5.13, 8.6, 14.13], [-3.43, 7.57, 14.13], [-8.47, 3.89, 14.13], [-5.95, 5.73, 15.62], [-7.66, 8.6, 15.62], [-5.96, 7.57, 15.62], [-5.94, 3.89, 15.62], [-8.48, 5.73, 17.1], [-5.13, 8.6, 17.1], [-3.43, 7.57, 17.1], [-8.47, 3.89, 17.1], [-5.95, 5.73, 18.59], [-7.66, 8.6, 18.59], [-5.96, 7.57, 18.59], [-5.94, 3.89, 18.59], [-8.47, 5.73, 20.07], [-6.77, 2.86, 20.09], [-3.42, 7.57, 20.08], [-8.46, 3.89, 20.07], [-5.95, 5.72, 21.59], [-7.65, 8.59, 21.53], [-5.95, 7.57, 21.56], [-5.94, 3.87, 21.58], [-8.47, 5.72, 22.99], [-5.14, 8.57, 23.14], [-3.43, 7.56, 23.04], [-8.47, 3.88, 23.05], [-5.99, 5.69, 24.35], [-7.7, 8.59, 24.4], [-6.09, 7.51, 24.48], [-5.86, 3.87, 24.52], [-0.88, 5.72, 6.83], [-4.24, 2.86, 6.89], [-2.72, 1.85, 6.7], [-0.7, 3.87, 6.7], [-3.42, 5.73, 8.32], [-1.71, 2.86, 8.08], [-0.07, 1.83, 8.24], [-3.34, 3.9, 8.24], [-0.88, 5.73, 9.69], [-4.24, 2.86, 9.73], [-2.56, 1.86, 9.68], [-0.85, 3.87, 9.67], [-3.42, 5.73, 11.19], [-1.71, 2.87, 11.14], [-0.02, 1.85, 11.19], [-3.39, 3.88, 11.19], [-0.89, 5.73, 12.65], [-4.24, 2.87, 12.65], [-2.54, 1.84, 12.65], [-0.88, 3.89, 12.65], [-3.42, 5.73, 14.13], [-1.71, 2.87, 14.13], [-0.01, 1.84, 14.13], [-3.41, 3.89, 14.13], [-0.89, 5.73, 15.62], [-4.24, 2.87, 15.62], [-2.54, 1.84, 15.62], [-0.88, 3.89, 15.62], [-3.42, 5.73, 17.1], [-1.71, 2.87, 17.1], [-0.01, 1.84, 17.1], [-3.41, 3.89, 17.1], [-0.89, 5.73, 18.59], [-4.24, 2.87, 18.59], [-2.54, 1.84, 18.59], [-0.88, 3.89, 18.59], [-3.42, 5.73, 20.08], [-1.71, 2.87, 20.09], [-0.01, 1.84, 20.07], [-3.41, 3.89, 20.08], [-0.88, 5.74, 21.58], [-4.24, 2.86, 21.54], [-2.53, 1.85, 21.58], [-0.88, 3.89, 21.57], [-3.42, 5.72, 22.98], [-1.69, 2.87, 23.13], [-0.0, 1.84, 23.04], [-3.4, 3.89, 23.05], [-0.86, 5.74, 24.35], [-4.24, 2.85, 24.39], [-2.62, 1.82, 24.49], [-0.76, 3.92, 24.5], [-11.0, 5.72, 6.83], [-12.71, 8.59, 6.89], [-11.19, 7.58, 6.7], [-9.17, 9.6, 6.7], [1.64, 5.73, 8.32], [-10.18, 8.59, 8.08], [-8.55, 7.56, 8.24], [-11.82, 9.63, 8.24], [-11.0, 5.73, 9.69], [-12.71, 8.6, 9.73], [-11.04, 7.59, 9.68], [-9.33, 9.6, 9.67], [-11.89, 11.46, 11.19], [-10.18, 8.6, 11.14], [-8.5, 7.58, 11.19], [-11.87, 9.61, 11.19], [-11.01, 5.73, 12.65], [0.82, 2.87, 12.65], [-11.01, 7.57, 12.65], [-9.36, 9.62, 12.65], [1.64, 5.73, 14.13], [-10.18, 8.6, 14.13], [-8.48, 7.57, 14.13], [-11.88, 9.62, 14.13], [-11.01, 5.73, 15.62], [0.82, 2.87, 15.62], [-11.01, 7.57, 15.62], [-9.36, 9.62, 15.62], [1.64, 5.73, 17.1], [-10.18, 8.6, 17.1], [-8.48, 7.57, 17.1], [-11.88, 9.62, 17.1], [-11.01, 5.73, 18.59], [0.82, 2.87, 18.59], [-11.01, 7.57, 18.59], [-9.36, 9.62, 18.59], [-0.0, 0.0, 20.07], [-10.18, 8.6, 20.08], [-8.48, 7.57, 20.07], [-11.89, 9.62, 20.07], [-11.01, 5.73, 21.55], [0.82, 2.87, 21.53], [-11.02, 7.57, 21.54], [-9.35, 9.62, 21.54], [1.64, 5.73, 22.98], [-10.18, 8.6, 23.08], [-8.49, 7.56, 23.01], [-11.88, 9.62, 23.03], [-11.0, 5.73, 24.31], [-12.68, 8.57, 24.41], [-11.06, 7.54, 24.46], [-9.29, 9.65, 24.44], [0.61, 6.09, 44.46], [-1.78, 3.56, 43.12], [-11.81, 11.01, 42.84], [-1.89, 1.45, 42.84], [-2.35, 6.99, 42.6], [-0.77, 0.63, 41.23], [-1.5, 3.82, 39.46], [-2.16, 7.1, 38.3], [-4.23, 6.93, 37.87], [-2.25, 5.01, 37.87], [-0.36, 1.02, 37.45], [-1.03, 4.3, 36.28], [-3.36, 1.85, 34.58], [-0.05, 1.31, 33.42], [-2.13, 1.15, 32.99], [-12.04, 10.69, 32.99], [-0.58, 4.79, 32.57], [-2.9, 2.33, 31.4], [0.12, 1.46, 29.54], [-0.51, 4.65, 28.18], [-2.63, 4.61, 28.01], [-4.56, 6.55, 28.07], [-2.92, 2.51, 27.8], [-3.49, 5.74, 26.4], [-5.0, 4.18, 44.46], [-5.74, 7.38, 43.12], [-3.88, 3.37, 42.84], [-5.85, 5.27, 42.84], [-7.96, 5.08, 42.6], [-4.74, 4.45, 41.23], [-5.46, 7.64, 39.46], [-7.76, 5.19, 38.3], [-9.84, 5.02, 37.87], [-6.21, 8.83, 37.87], [-4.33, 4.84, 37.45], [-4.99, 8.12, 36.28], [-7.32, 5.67, 34.58], [-4.02, 5.13, 33.42], [-6.09, 4.97, 32.99], [-4.11, 3.05, 32.99], [-6.19, 2.88, 32.57], [-6.86, 6.15, 31.4], [-3.67, 5.46, 29.66], [-6.03, 2.91, 28.47], [-6.47, 8.5, 28.13], [-10.19, 4.63, 27.95], [-6.67, 6.42, 27.81], [-8.74, 4.01, 26.49], [-8.96, 8.0, 44.46], [-11.35, 5.47, 43.12], [-7.84, 7.19, 42.84], [-9.82, 9.1, 42.84], [-11.92, 8.9, 42.6], [-8.7, 8.28, 41.23], [-11.07, 5.73, 39.46], [-11.73, 9.01, 38.3], [-0.27, 3.11, 37.87], [-11.82, 6.92, 37.87], [-8.29, 8.67, 37.45], [-10.6, 6.21, 36.28], [-11.29, 9.5, 34.58], [-7.98, 8.96, 33.42], [-10.06, 8.79, 32.99], [-8.07, 6.87, 32.99], [-10.15, 6.7, 32.57], [-10.84, 9.96, 31.39], [-7.72, 9.33, 29.63], [-10.22, 6.74, 28.16], [-12.3, 6.38, 27.91], [-0.82, 2.56, 27.97], [-10.62, 10.0, 27.64], [0.06, 1.51, 26.33]], "largest_force_eV_per_A": 0.073}, "run_times": ["structure search with the learned potential PET-MAD and D3 (228 atoms): 432 s on 16 vCPUs (Intel Xeon).", "r²SCAN+rVV10 potentials and edges of a bulk crystal in our DFT code, 2 runs (6 to 8 atoms): 4 to 12 s each on 16 vCPUs (AMD EPYC).", "HSE06 band edges of a bulk crystal in our DFT code, 2 runs (6 to 8 atoms): 7 to 13 s each on 16 vCPUs (AMD EPYC).", "r²SCAN+rVV10 relaxation of a slab in our DFT code (228 atoms): 1,992 s on 60 vCPUs (Intel Xeon).", "r²SCAN+rVV10 single point of a slab in our DFT code (228 atoms): 668 s on 60 vCPUs (Intel Xeon).", "r²SCAN+rVV10 relaxation of a slab in our DFT code, 2 runs (72 to 156 atoms): 53 to 1,621 s each on 16 vCPUs (Intel Xeon).", "r²SCAN+rVV10 single point of a slab in our DFT code, 2 runs (72 to 156 atoms): 31 to 281 s each on 16 vCPUs (Intel Xeon)."]}